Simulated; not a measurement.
{"formula": "La2GeO2S3", "space_group": "Pnma", "property": "band gap", "method": {"name": "HSE06, without phonons or spin–orbit coupling, but for the values that name the coupling", "program": "dft", "known_error": "In our tests on 150 semiconductors to which it gave 1 to 4 eV, HSE06 missed the measured gap by 0.3 eV on average, and was up to about 1 eV too narrow in ionic ones."}, "notes": ["HSE06's band edges were sought on its k-mesh, at points where the ground state's bands lie at or near their edges, and where its own levels pointed to a narrower gap. So a place that symmetry doesn't fix is usually taken from those bands, and is only rough.", "Coordinates of k are in the reciprocal axes of the conventional cell."], "values": {"band_gap_eV": 3.5, "gap_type": "indirect", "valence_top_at": "Γ", "conduction_bottom_at": "near k = (0.43, 0.08, 0.43)", "least_direct_gap_eV": 3.74, "least_direct_gap_at": "near k = (0.43, 0.08, 0.43)", "band_gap_with_spin_orbit_eV": 3.46}, "structure": {"cell": {"a": 5.839, "b": 18.302, "c": 5.919}, "sites": [["La", "8d", 0.2476, 0.066, 0.0032], ["Ge", "4c", 0.3496, 0.25, 0.4065], ["O", "8d", 0.0012, 0.001, 0.7484], ["S", "4c", 0.2374, 0.25, 0.0401], ["S", "8d", 0.2449, 0.1418, 0.5175]], "relaxed_in": "r²SCAN", "starting_structure": "a guess, made by putting other elements into another crystal's structure, and relaxing or resizing it with learned potentials"}, "ground_state": {"method": "r²SCAN", "program": "dft", "energy_above_hull_meV_per_atom": 0, "band_gap_eV": 2.75, "magnetic_order": "none"}, "notes_on_the_results": {"notes": ["The gap with spin–orbit coupling is HSE06's, less the 0.04 eV that the coupling takes from the gap in r²SCAN on this structure."]}, "run_times": {"this_property": ["HSE06 single point with band energies (32 atoms, 18 k-points, bands at 7 k-points): 63 s on 32 vCPUs (AMD EPYC).", "r²SCAN+SOC single point with band energies (32 atoms, 18 k-points, with a search for the band edges over many further k-points): 77 s on 16 vCPUs (AMD EPYC).", "Together these used 54 vCPU-minutes.", "Of these, the runs added for a study of the band edges with spin–orbit coupling (methods run: r²SCAN+SOC) used 21 vCPU-minutes.", "A calculation may also rest on runs that weren't added for it."]}}